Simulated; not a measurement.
{"property": "energy of slip along a plane", "host": "ZnSe", "host_structure": "zinc-blende", "slip": "slip by 1/2[1 -1 0] on (1 1 1), in the shuffle set", "condition": "−3% of normal strain", "series": ["The slip by 1/2[1 -1 0] on (1 1 1), in the shuffle set in zinc-blende ZnSe, by normal strain"], "definition": "It's the generalised stacking-fault energy: the excess over the perfect crystal, for each unit of area, as the crystal above a plane slips on that below. Its highest value is the unstable fault energy, and isn't a dislocation's Peierls barrier. On the straight path the atoms and the cell relax only along the normal. Its second half mirrors its first. On the free path they also relax sideways, at right angles to the vector. No atom relaxes along the vector, and the plane keeps its smallest cell, so a lower route may exist. The strain lies along the normal, with the plane's lattice held. Every functional's energy is at r²SCAN's constant normal stress, and counts the work done against that, which is most of the strain's effect, so their agreement on it says little.", "method": "r²SCAN, with plane waves and PAW, in a leaning periodic cell of 14 atoms with no vacuum, and one slip plane in its 22 Å. The learned potential PET-MAD mapped 165 shifts, up to 1.4 Å to either side of the straight path, in the unstrained neutral crystal. Its lowest route gave the free path's starts. The plane waves faded out smoothly about a cutoff of 450 eV, with Gaussian smearing of 0.05 eV, and energies are taken to zero width. It was relaxed on 7×7×1 k-points, and its energy is on 12×12×1. The DFT code's search for lower electronic states ran on each final structure, and included magnetic ones. HSE06, PBEsol and LDA repeated the highest points as single points on r²SCAN's structures, at 300, 300 and 300 eV. The structures were scaled by 0.994 for PBEsol and 0.983 for LDA, which brings the pure host to that functional's own volume. HSE06 took the coarser mesh, and its energies add r²SCAN's change from that to the finer one. There is no spin–orbit coupling, and no vibration or temperature. Neighbours are listed out to 2.99 Å, or to 1.22 times the nearest one's distance if that is more.", "known_errors": "The energy of slip hasn't been checked against measurements. Cells half as long again moved six curves' tops by 0.3% on average. A search on a wider grid, with about four times the points, found no lower unbroken path for any of 20 curves drawn at random. The effect of strain or of carriers hasn't been checked against measurements.", "geometry_r2SCAN": {"vector_in_the_printed_cells_ang": [2.003, -3.47, 0.0], "its_length_ang": 4.007, "gap_between_the_atomic_planes_ang": 2.418}, "straight_path": {"highest_energy_mJ_per_m2": {"r2SCAN": 878, "HSE06": 846, "PBEsol": 804, "LDA": 852}, "agreement": "The methods agree on the sign. They span 74, or 9% of their mean size.", "its_share_of_the_vector": 0.5, "steepest_slope_r2SCAN_GPa": 7.43, "curve_r2SCAN": {"share_of_the_vector": [0.071, 0.143, 0.214, 0.286, 0.357, 0.429, 0.5], "energy_mJ_per_m2": [25.5, 103, 236, 418, 628, 807, 878], "restoring_stress_GPa": [1.79, 3.66, 5.56, 7.09, 7.24, 4.76, 0.0], "expansion_along_the_normal_ang": [0.0, -0.01, -0.02, -0.02, -0.01, 0.01, 0.03], "gap_on_the_mesh_eV": [2.49, 2.42, 2.3, 2.15, 2.0, 1.87, 1.83], "shortest_distance_across_the_plane_ang": ["Zn–Se 2.42", "Zn–Se 2.45", "Zn–Se 2.49", "Zn–Se 2.56", "Zn–Se 2.68", "Zn–Se 2.85", "Zn–Se 3.03"]}, "at_the_highest_point_r2SCAN": {"on_the_coarser_mesh_mJ_per_m2": 884, "nearest_inequivalent_atoms": [{"element": "Zn", "height_ang": -4.41, "neighbours_ang": "1 Se at 2.424, 3 Se at 2.433", "bader_charge_e": 0.82}, {"element": "Se", "height_ang": -1.98, "neighbours_ang": "1 Zn at 2.424, 3 Zn at 2.462", "bader_charge_e": -0.8}, {"element": "Zn", "height_ang": -1.14, "neighbours_ang": "3 Se at 2.462", "bader_charge_e": 0.88}, {"element": "Se", "height_ang": 1.14, "neighbours_ang": "3 Zn at 2.462", "bader_charge_e": -0.9}, {"element": "Zn", "height_ang": 1.98, "neighbours_ang": "1 Se at 2.413, 3 Se at 2.462", "bader_charge_e": 0.82}, {"element": "Se", "height_ang": 4.39, "neighbours_ang": "1 Zn at 2.413, 3 Zn at 2.430", "bader_charge_e": -0.82}], "cell_ang": [[4.007, 0.0, 0.0], [2.003, 3.47, 0.0], [-1.002, -0.578, 22.242]], "atoms_ang": ["Se 2.003 1.157 1.193", "Zn 4.007 2.313 1.943", "Se 4.007 2.313 4.366", "Zn 0.000 0.000 5.119", "Se 0.000 0.000 7.543", "Zn 2.003 1.157 8.385", "Se 5.009 2.892 10.664", "Zn 1.002 0.578 11.506", "Se 1.002 0.578 13.919", "Zn 3.005 1.735 14.664", "Se 3.005 1.735 17.088", "Zn 5.009 2.892 17.839", "Se 5.009 2.892 20.262", "Zn 1.002 0.578 21.012"]}}, "free_path": {"highest_energy_mJ_per_m2": {"r2SCAN": 716, "HSE06": 696, "PBEsol": 650, "LDA": 692}, "agreement": "The methods agree on the sign. They span 66, or 10% of their mean size.", "its_share_of_the_vector": 0.5, "curve_r2SCAN": {"share_of_the_vector": [0.071, 0.143, 0.214, 0.286, 0.357, 0.429, 0.5, 0.571, 0.643, 0.714, 0.786, 0.857, 0.929], "energy_mJ_per_m2": [25.4, 101, 223, 380, 544, 670, 716, 670, 544, 380, 223, 101, 25.4], "restoring_stress_GPa": [1.77, 3.49, 4.98, 5.87, 5.39, 3.14, 0.0, -3.14, -5.39, -5.87, -4.98, -3.49, -1.77], "expansion_along_the_normal_ang": [0.0, -0.01, -0.03, -0.06, -0.09, -0.12, -0.13, -0.12, -0.09, -0.06, -0.03, -0.01, 0.0], "move_to_the_side_ang": [-0.02, -0.08, -0.18, -0.3, -0.48, -0.66, -0.76, -0.66, -0.48, -0.3, -0.18, -0.08, -0.02], "gap_on_the_mesh_eV": [2.49, 2.42, 2.33, 2.23, 2.15, 2.13, 2.12, 2.13, 2.15, 2.23, 2.33, 2.42, 2.49], "shortest_distance_across_the_plane_ang": ["Zn–Se 2.42", "Zn–Se 2.45", "Zn–Se 2.49", "Zn–Se 2.55", "Zn–Se 2.66", "Zn–Se 2.82", "Zn–Se 3.01", "Zn–Se 2.82", "Zn–Se 2.66", "Zn–Se 2.55", "Zn–Se 2.49", "Zn–Se 2.45", "Zn–Se 2.42"]}, "at_the_highest_point_r2SCAN": {"on_the_coarser_mesh_mJ_per_m2": 721, "nearest_inequivalent_atoms": [{"element": "Zn", "height_ang": -4.3, "neighbours_ang": "1 Se at 2.422, 2 Se at 2.431, 1 Se at 2.437", "bader_charge_e": 0.83}, {"element": "Se", "height_ang": -1.87, "neighbours_ang": "1 Zn at 2.417, 1 Zn at 2.422, 2 Zn at 2.465", "bader_charge_e": -0.8}, {"element": "Zn", "height_ang": -1.07, "neighbours_ang": "1 Se at 2.417, 2 Se at 2.465", "bader_charge_e": 0.89}, {"element": "Se", "height_ang": 1.07, "neighbours_ang": "1 Zn at 2.440, 2 Zn at 2.485", "bader_charge_e": -0.92}, {"element": "Zn", "height_ang": 1.94, "neighbours_ang": "1 Se at 2.411, 1 Se at 2.440, 2 Se at 2.485", "bader_charge_e": 0.83}, {"element": "Se", "height_ang": 4.35, "neighbours_ang": "1 Zn at 2.411, 3 Zn at 2.431", "bader_charge_e": -0.83}], "cell_ang": [[4.007, 0.0, 0.0], [2.003, 3.47, 0.0], [-1.656, -0.956, 22.085]], "atoms_ang": ["Se 2.112 1.219 1.284", "Zn 4.115 2.376 2.035", "Se 4.123 2.381 4.457", "Zn 0.120 0.069 5.210", "Se 0.052 0.030 7.631", "Zn 2.026 1.170 8.434", "Se 4.431 2.558 10.577", "Zn 0.396 0.229 11.443", "Se 0.461 0.266 13.852", "Zn 2.465 1.423 14.598", "Se 2.460 1.421 17.022", "Zn 4.464 2.577 17.773", "Se 4.463 2.577 20.195", "Zn 0.457 0.264 20.946"]}}, "perfect_crystal_r2SCAN": {"space_group": "F-43m (216)", "unstrained_cell_to_which_the_indices_refer": {"a_ang": 5.667, "b_ang": 5.667, "c_ang": 5.667, "alpha": 90.0, "beta": 90.0, "gamma": 90.0}, "bulk_modulus_at_fixed_shape_and_sites_GPa": 65, "unstrained_gap_eV": 1.88, "stress_xx_yy_zz_GPa_tension_positive": [-1.3, -1.3, -3.8], "atoms": [{"element": "Se", "neighbours_ang": "1 Zn at 2.418, 3 Zn at 2.434", "bader_charge_e": -0.83}, {"element": "Zn", "neighbours_ang": "1 Se at 2.418, 3 Se at 2.434", "bader_charge_e": 0.83}]}, "run_times": ["r²SCAN relaxation of the perfect crystal, in the DFT code (2 atoms): 9 s on 8 vCPUs (AMD EPYC).", "a search of paths of slip on the learned potential PET-MAD (8 atoms): 24 s on 16 vCPUs (Intel Xeon).", "r²SCAN single points of the perfect crystal, in the DFT code (14 atoms): 97 s on 8 vCPUs (Intel Xeon).", "r²SCAN relaxations and single points along a slip, in the DFT code, 3 runs (14 atoms): 44 to 1,182 s each on 16 vCPUs (AMD EPYC, Intel Xeon).", "HSE06 single points on r²SCAN's structures, in the DFT code (14 atoms): 312 s on 16 vCPUs (Intel Xeon Platinum 8488C).", "PBEsol search for the perfect crystal's volume, in the DFT code (2 atoms): 4 s on 8 vCPUs (AMD EPYC).", "PBEsol single points on r²SCAN's structures, in the DFT code (14 atoms): 76 s on 16 vCPUs (Intel Xeon).", "LDA search for the perfect crystal's volume, in the DFT code (2 atoms): 4 s on 8 vCPUs (AMD EPYC).", "LDA single points on r²SCAN's structures, in the DFT code (14 atoms): 42 s on 16 vCPUs (Intel Xeon 6975P-C)."]}